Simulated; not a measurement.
{"step": "CCHCCHCO* → CHCCHC* + CO*", "face": "Ru(0001)", "method": "r²SCAN+rVV10 single points in two plane-wave PAW programs, our DFT code and VASP 6.6.1 (at 600 eV, mostly on its GW or hard potentials, with real-space projectors and from a rough start in RPBE), on a saddle and the minima on its two sides, as rev-vdW-DF2 made them from a learned potential's path. They share the slab of 64 atoms, the k-mesh and the smearing. Both values are without spin, so that they can be compared. rev-vdW-DF2 found no moment at the saddle, though r²SCAN may have a lower, magnetic state. The minima needn't be the lowest states of the reactants and products, and a star marks what is adsorbed. This tests the programs, and says nothing of the functional's own error.", "bonded": {"before": "C to 3 Ru; C to 1 Ru (×2); C to 2 Ru (×2); O to 1 Ru", "top": "C to 3 Ru; C to 1 Ru (×2); C to 2 Ru (×2)", "after": "C to 3 Ru (×2); C to 1 Ru; C to 2 Ru (×2)"}, "top_above_the_minimum_before_it_eV": {"our DFT code": 0.654, "VASP": 0.658, "difference": "0.004 eV, 0.6% of their mean size"}, "top_above_the_minimum_after_it_eV": {"our DFT code": 1.371, "VASP": 1.372, "difference": "0.001 eV, 0.1% of their mean size"}, "run_times": ["r²SCAN+rVV10 single point on a slab in our DFT code, with a search for lower electronic states, 3 runs (72 atoms): 101 to 129 s each on 16 vCPUs (AMD EPYC)."]}